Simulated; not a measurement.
{"series": "Thermal ALD from Ni(tmeda)Cl2 and SiH2Cl2", "what_changes": "the film or its face", "about": "These values are gathered from the members' own records, and the series may have further members that aren't given here. A pair of members is compared in the methods that have both. The methods disagree on it if two put it in opposite orders, each by more than any stated margin, and it's otherwise too close to tell if one is within that margin. Signs are counted likewise. A percentage is null where the mean size is within the margin. Agreement between methods doesn't show that they're right.", "quantities": [{"quantity": "the lowest temperature at which the film grows, limited or not, in K", "methods_and_checks": ["Our own mean-field simulations of thermal ALD on one face of the film, every 25 °C from 50 to 650 °C, with rate constants from plane-wave DFT: rev-vdW-DF2's structures and vibrations, and each functional's single points. Doses are 10 Pa of the precursor for 2 s and 100 Pa of each co-reactant for 10 s. optB88-vdW is close kin to rev-vdW-DF2, and RPBE has no dispersion, which can give a molecule a false barrier to landing. The model has only the film's own surface and buries free carbon only where a quantity says so, so it can miss the decomposition that ends a real window. It assumes that by-products never return, so that an uphill cycle can run, that a dose of Si or B limits itself, and that just one layer of a compound film can react in a cycle, and mixes freely. It also assumes that H and a co-reactant's own species don't crowd the precursor's, though in DFT's layers they do. Many windows rest on that, so a note gives rev-vdW-DF2's value with shared crowding where it differs. Each cycle has its own list of steps, whose choice can change a carbon-bearing precursor's growth hundreds of times, and decide whether there is any. A full layer can jam, since a step's products need their whole size in it, which can give a false lack of growth. Growth counts as the film's where it's near its composition, the precursor doesn't go on depositing with its residues, and no one foreign solid stays favoured, with over one atom a nm² of its foreign elements on the face, through all the doses (in unlimited growth, the precursor's) of the last cycle, or of most of the last ones where they swing. One usually is after some dose, so a real film may be impure. Growth doesn't count as self-limited where a longer dose of the precursor, or of a co-reactant with Al or Zn, was found to raise the deposit steeply, to several layers. All four functionals put every checked deposition from a halide, a carbonyl or RuO4 too far uphill, by about half of its enthalpy's mean size, so a lack of growth, or etching, may be false even where they agree. This model missed our pass mark against published processes (70% of each outcome right, and temperatures within 50 K, better than guessing their median and 75% in order). So did an earlier version, whose cases guided its changes. It ran at its own doses, on flat faces, and is fitted to no case, but wasn't built blind to any. Growth counted, self-limited or not, at any temperature that the paper tried, unless one foreign solid stayed favoured. The figures are rev-vdW-DF2's. Its new cases are too few for a pass. Of 6 processes that grew the metal, it grew it in 3, but all of those are just old cases with one more dose. In 6 that grew an oxide or a nitride, it grew no metal, but nothing else either. For 7 precursors, its temperatures of decomposition were a mean 219 K from the published ones (42% of the absolute temperature; +162 K with its sign), or 120 K (23%; +40 K) if their carbon can become graphite, against 85 K for guessing their median. Many of the published ones are only upper bounds, and one is disputed. On the old cases, which are no test of the changes, it grew the metal in 19 of the 24 that did (RPBE in 4, and rev-vdW-DF2 in 2 if every adsorbate crowds every other), and wrongly in 3 of the 11 that didn't. It was off by 78 K (16%; +58 K) in 18 lowest reported temperatures of growth, against 47 K for guessing, and by 267 K (50%; +255 K) in 8 of decomposition, or 126 K (24%; +37 K) with graphite, against 86 K. Temperatures outside 50 to 650 °C count as those ends, and without graphite 9 of the 15 precursors didn't decompose below 650 °C. Most of the processes that grew the metal burn the ligands of Ru, Rh or Ir, and none confirms the model's growth from a chloride, or of a silicide or an aluminide. The model also missed our pass mark on published processes for Co, Cu, Ni, Pt, W and four nitrides, with no silicide or aluminide among them. They were listed beforehand, but the model was then changed after runs on closely related cycles, and a few weren't calculated. In rev-vdW-DF2 it grew the metal in 13 of 15 that did (7 if every adsorbate crowds every other, and 4 in RPBE), though two of those were only a Cu precursor's own decomposition. The count stayed at 13 until more of nitrogen's steps were added, which made it 14, but that came after these results had been seen, so the gain is no test. It grew the metal in just 2 of 12 more that had been set aside as poorer tests. It grew a conducting nitride in 2 of 10 that did, and only from 450 °C. Of 28 that gave an oxide, another nitride or nothing, it wrongly grew the conductor in 11 (4 with that crowding), and nothing in 14. With O₂ or O₃ as the only co-reactant, all 12 processes of Co, Cu, Ni and W really gave oxides, but it gave the metal in 7. It was off by a mean 122 K (23% of the absolute temperature; +89 K with its sign) in 11 lowest reported temperatures of growth, most of all on the nitrides, against 79 K for guessing their median. In 11 temperatures of decomposition, many only bounds and none on Cu or Ni, it was off by 264 K (51%; +264 K), or 135 K (26%; +84 K) with graphite, against 66 K. Those figures count as 650 °C the 2 that didn't grow below that, and the 7 that didn't decompose (1 with graphite)."], "members": [{"member": "NiSi(010)", "note": "None up to 923 K in RPBE. Perhaps lower in rev-vdW-DF2. Any metal from the precursor by itself grows at this compound face's rates, though it would soon cover the face, so such growth may be false. The precursor's carbon has no sink in the model's main runs, so any that stays shuts the face, and limits the growth by assumption. A lack of deposition by the precursor alone, or a window's upper end, is therefore no sign that it's stable. Only bare C atoms and chains become graphite, so any other fragments can jam the face, and delay that by over 100 K. Each functional takes free Ni(tmeda)Cl2 at its own lowest spin, with 0 unpaired electrons in rev-vdW-DF2, but 2 in r²SCAN+rVV10 and 2 in RPBE. On the face they all began from rev-vdW-DF2's spin, so one that favours another may bind it too weakly, by up to several tenths of an eV. In rev-vdW-DF2 at 50 to 400 °C a dose converts or removes nearly all of the main solid in the one layer within reach, so with a deeper reach it might go on. Near or below the simulated amounts of Ni*, DFT's layers rebuild the face or react, so their saturation is unsure, and a real face may go on reacting.", "rev-vdW-DF2": 323.0, "r²SCAN+rVV10": 373.0}, {"member": "NiSi(111)", "note": "None up to 923 K in RPBE. With shared crowding, none. Any metal from the precursor by itself grows at this compound face's rates, though it would soon cover the face, so such growth may be false. The precursor's carbon has no sink in the model's main runs, so any that stays shuts the face, and limits the growth by assumption. A lack of deposition by the precursor alone, or a window's upper end, is therefore no sign that it's stable. In the other limit, if its carbon can also become graphite with no barrier, which may be too easy, the precursor alone first goes on depositing at 650 °C in rev-vdW-DF2. Only bare C atoms and chains become graphite, so any other fragments can jam the face, and delay that by over 100 K. Each functional takes free Ni(tmeda)Cl2 at its own lowest spin, with 0 unpaired electrons in rev-vdW-DF2, but 2 in r²SCAN+rVV10 and 2 in RPBE. On the face they all began from rev-vdW-DF2's spin, so one that favours another may bind it too weakly, by up to several tenths of an eV. A functional was run so long at one temperature at most, so growth may start late at others too. Such swings need the model's uniform layer, and may not be real. In rev-vdW-DF2 at 350 to 400 °C a dose converts or removes nearly all of the main solid in the one layer within reach, so with a deeper reach it might go on.", "rev-vdW-DF2": 623.0, "optB88-vdW": 648.0}, {"member": "NiSi₂(111)", "note": "None up to 923 K in RPBE. With shared crowding, 848 K. Any metal from the precursor by itself grows at this compound face's rates, though it would soon cover the face, so such growth may be false. The precursor's carbon has no sink in the model's main runs, so any that stays shuts the face, and limits the growth by assumption. A lack of deposition by the precursor alone, or a window's upper end, is therefore no sign that it's stable. In the other limit, if its carbon can also become graphite with no barrier, which may be too easy, the precursor alone first goes on depositing at 575 °C in rev-vdW-DF2. Only bare C atoms and chains become graphite, so any other fragments can jam the face, and delay that by over 100 K. Each functional takes free Ni(tmeda)Cl2 at its own lowest spin, with 0 unpaired electrons in rev-vdW-DF2, but 2 in r²SCAN+rVV10 and 2 in RPBE. On the face they all began from rev-vdW-DF2's spin, so one that favours another may bind it too weakly, by up to several tenths of an eV. In rev-vdW-DF2 at 250 to 400 °C a dose converts or removes nearly all of the main solid in the one layer within reach, so with a deeper reach it might go on. Near or below the simulated amounts of Ni* and Cl*, DFT's layers rebuild the face or react, so their saturation is unsure, and a real face may go on reacting.", "rev-vdW-DF2": 648.0, "r²SCAN+rVV10": 673.0}, {"member": "δ-Ni₂Si(100)", "note": "None up to 923 K in rev-vdW-DF2, r²SCAN+rVV10, optB88-vdW and RPBE. Any metal from the precursor by itself grows at this compound face's rates, though it would soon cover the face, so such growth may be false. The precursor's carbon has no sink in the model's main runs, so any that stays shuts the face, and limits the growth by assumption. A lack of deposition by the precursor alone, or a window's upper end, is therefore no sign that it's stable. In the other limit, if its carbon can also become graphite with no barrier, which may be too easy, the precursor alone first goes on depositing at 350 °C in rev-vdW-DF2. Only bare C atoms and chains become graphite, so any other fragments can jam the face, and delay that by over 100 K. NiCl2 leaves as fast as its vapour pressure in the model allows at 350 to 375 °C in r²SCAN+rVV10. That rate is an upper bound, and the pressure can be several powers of ten off, so any etching, onset or end of growth there is unsure. Each functional takes free Ni(tmeda)Cl2 at its own lowest spin, with 0 unpaired electrons in rev-vdW-DF2, but 2 in r²SCAN+rVV10 and 2 in RPBE. On the face they all began from rev-vdW-DF2's spin, so one that favours another may bind it too weakly, by up to several tenths of an eV. In rev-vdW-DF2 at 50 to 400 °C a dose converts or removes nearly all of the main solid in the one layer within reach, so with a deeper reach it might go on. Near or below the simulated amounts of Cl* and Si*, DFT's layers rebuild the face or react, so their saturation is unsure, and a real face may go on reacting."}]}, {"quantity": "the lowest temperature at which the precursor by itself goes on depositing its metal, or a carbide, nitride, oxide or phosphide of it, in K", "methods_and_checks": ["Our own mean-field simulations of thermal ALD on one face of the film, every 25 °C from 50 to 650 °C, with rate constants from plane-wave DFT: rev-vdW-DF2's structures and vibrations, and each functional's single points. Doses are 10 Pa of the precursor for 2 s and 100 Pa of each co-reactant for 10 s. optB88-vdW is close kin to rev-vdW-DF2, and RPBE has no dispersion, which can give a molecule a false barrier to landing. The model has only the film's own surface and buries free carbon only where a quantity says so, so it can miss the decomposition that ends a real window. It assumes that by-products never return, so that an uphill cycle can run, that a dose of Si or B limits itself, and that just one layer of a compound film can react in a cycle, and mixes freely. It also assumes that H and a co-reactant's own species don't crowd the precursor's, though in DFT's layers they do. Many windows rest on that, so a note gives rev-vdW-DF2's value with shared crowding where it differs. Each cycle has its own list of steps, whose choice can change a carbon-bearing precursor's growth hundreds of times, and decide whether there is any. A full layer can jam, since a step's products need their whole size in it, which can give a false lack of growth. Growth counts as the film's where it's near its composition, the precursor doesn't go on depositing with its residues, and no one foreign solid stays favoured, with over one atom a nm² of its foreign elements on the face, through all the doses (in unlimited growth, the precursor's) of the last cycle, or of most of the last ones where they swing. One usually is after some dose, so a real film may be impure. Growth doesn't count as self-limited where a longer dose of the precursor, or of a co-reactant with Al or Zn, was found to raise the deposit steeply, to several layers. All four functionals put every checked deposition from a halide, a carbonyl or RuO4 too far uphill, by about half of its enthalpy's mean size, so a lack of growth, or etching, may be false even where they agree. This model missed our pass mark against published processes (70% of each outcome right, and temperatures within 50 K, better than guessing their median and 75% in order). So did an earlier version, whose cases guided its changes. It ran at its own doses, on flat faces, and is fitted to no case, but wasn't built blind to any. Growth counted, self-limited or not, at any temperature that the paper tried, unless one foreign solid stayed favoured. The figures are rev-vdW-DF2's. Its new cases are too few for a pass. Of 6 processes that grew the metal, it grew it in 3, but all of those are just old cases with one more dose. In 6 that grew an oxide or a nitride, it grew no metal, but nothing else either. For 7 precursors, its temperatures of decomposition were a mean 219 K from the published ones (42% of the absolute temperature; +162 K with its sign), or 120 K (23%; +40 K) if their carbon can become graphite, against 85 K for guessing their median. Many of the published ones are only upper bounds, and one is disputed. On the old cases, which are no test of the changes, it grew the metal in 19 of the 24 that did (RPBE in 4, and rev-vdW-DF2 in 2 if every adsorbate crowds every other), and wrongly in 3 of the 11 that didn't. It was off by 78 K (16%; +58 K) in 18 lowest reported temperatures of growth, against 47 K for guessing, and by 267 K (50%; +255 K) in 8 of decomposition, or 126 K (24%; +37 K) with graphite, against 86 K. Temperatures outside 50 to 650 °C count as those ends, and without graphite 9 of the 15 precursors didn't decompose below 650 °C. Most of the processes that grew the metal burn the ligands of Ru, Rh or Ir, and none confirms the model's growth from a chloride, or of a silicide or an aluminide. The model also missed our pass mark on published processes for Co, Cu, Ni, Pt, W and four nitrides, with no silicide or aluminide among them. They were listed beforehand, but the model was then changed after runs on closely related cycles, and a few weren't calculated. In rev-vdW-DF2 it grew the metal in 13 of 15 that did (7 if every adsorbate crowds every other, and 4 in RPBE), though two of those were only a Cu precursor's own decomposition. The count stayed at 13 until more of nitrogen's steps were added, which made it 14, but that came after these results had been seen, so the gain is no test. It grew the metal in just 2 of 12 more that had been set aside as poorer tests. It grew a conducting nitride in 2 of 10 that did, and only from 450 °C. Of 28 that gave an oxide, another nitride or nothing, it wrongly grew the conductor in 11 (4 with that crowding), and nothing in 14. With O₂ or O₃ as the only co-reactant, all 12 processes of Co, Cu, Ni and W really gave oxides, but it gave the metal in 7. It was off by a mean 122 K (23% of the absolute temperature; +89 K with its sign) in 11 lowest reported temperatures of growth, most of all on the nitrides, against 79 K for guessing their median. In 11 temperatures of decomposition, many only bounds and none on Cu or Ni, it was off by 264 K (51%; +264 K), or 135 K (26%; +84 K) with graphite, against 66 K. Those figures count as 650 °C the 2 that didn't grow below that, and the 7 that didn't decompose (1 with graphite)."], "members": [{"member": "NiSi(010)", "note": "Any metal from the precursor by itself grows at this compound face's rates, though it would soon cover the face, so such growth may be false. The precursor's carbon has no sink in the model's main runs, so any that stays shuts the face, and limits the growth by assumption. A lack of deposition by the precursor alone, or a window's upper end, is therefore no sign that it's stable. Only bare C atoms and chains become graphite, so any other fragments can jam the face, and delay that by over 100 K. Each functional takes free Ni(tmeda)Cl2 at its own lowest spin, with 0 unpaired electrons in rev-vdW-DF2, but 2 in r²SCAN+rVV10 and 2 in RPBE. On the face they all began from rev-vdW-DF2's spin, so one that favours another may bind it too weakly, by up to several tenths of an eV. Near or below the simulated amounts of Ni*, DFT's layers rebuild the face or react, so their saturation is unsure, and a real face may go on reacting."}, {"member": "NiSi(111)", "note": "No temperature can be given in r²SCAN+rVV10 and RPBE. With shared crowding, 898 K. Any metal from the precursor by itself grows at this compound face's rates, though it would soon cover the face, so such growth may be false. The precursor's carbon has no sink in the model's main runs, so any that stays shuts the face, and limits the growth by assumption. A lack of deposition by the precursor alone, or a window's upper end, is therefore no sign that it's stable. In the other limit, if its carbon can also become graphite with no barrier, which may be too easy, the precursor alone first goes on depositing at 650 °C in rev-vdW-DF2. Only bare C atoms and chains become graphite, so any other fragments can jam the face, and delay that by over 100 K. Each functional takes free Ni(tmeda)Cl2 at its own lowest spin, with 0 unpaired electrons in rev-vdW-DF2, but 2 in r²SCAN+rVV10 and 2 in RPBE. On the face they all began from rev-vdW-DF2's spin, so one that favours another may bind it too weakly, by up to several tenths of an eV.", "rev-vdW-DF2": 923.0, "optB88-vdW": 873.0}, {"member": "NiSi₂(111)", "note": "With shared crowding, 898 K. Any metal from the precursor by itself grows at this compound face's rates, though it would soon cover the face, so such growth may be false. The precursor's carbon has no sink in the model's main runs, so any that stays shuts the face, and limits the growth by assumption. A lack of deposition by the precursor alone, or a window's upper end, is therefore no sign that it's stable. In the other limit, if its carbon can also become graphite with no barrier, which may be too easy, the precursor alone first goes on depositing at 575 °C in rev-vdW-DF2. Only bare C atoms and chains become graphite, so any other fragments can jam the face, and delay that by over 100 K. Each functional takes free Ni(tmeda)Cl2 at its own lowest spin, with 0 unpaired electrons in rev-vdW-DF2, but 2 in r²SCAN+rVV10 and 2 in RPBE. On the face they all began from rev-vdW-DF2's spin, so one that favours another may bind it too weakly, by up to several tenths of an eV. Near or below the simulated amounts of Ni* and Cl*, DFT's layers rebuild the face or react, so their saturation is unsure, and a real face may go on reacting.", "rev-vdW-DF2": 848.0, "r²SCAN+rVV10": 848.0, "optB88-vdW": 848.0, "RPBE": 723.0}, {"member": "δ-Ni₂Si(100)", "note": "With shared crowding, 673 K. Any metal from the precursor by itself grows at this compound face's rates, though it would soon cover the face, so such growth may be false. The precursor's carbon has no sink in the model's main runs, so any that stays shuts the face, and limits the growth by assumption. A lack of deposition by the precursor alone, or a window's upper end, is therefore no sign that it's stable. In the other limit, if its carbon can also become graphite with no barrier, which may be too easy, the precursor alone first goes on depositing at 350 °C in rev-vdW-DF2. Only bare C atoms and chains become graphite, so any other fragments can jam the face, and delay that by over 100 K. NiCl2 leaves as fast as its vapour pressure in the model allows at 350 to 375 °C in r²SCAN+rVV10. That rate is an upper bound, and the pressure can be several powers of ten off, so any etching, onset or end of growth there is unsure. Each functional takes free Ni(tmeda)Cl2 at its own lowest spin, with 0 unpaired electrons in rev-vdW-DF2, but 2 in r²SCAN+rVV10 and 2 in RPBE. On the face they all began from rev-vdW-DF2's spin, so one that favours another may bind it too weakly, by up to several tenths of an eV. Near or below the simulated amounts of Cl*, DFT's layers rebuild the face or react, so their saturation is unsure, and a real face may go on reacting.", "rev-vdW-DF2": 623.0, "r²SCAN+rVV10": 723.0, "optB88-vdW": 673.0, "RPBE": 848.0}]}, {"quantity": "the lowest temperature at which one dose of the precursor by itself leaves a C atom a nm² in broken ligands, in K", "methods_and_checks": ["Our own mean-field simulations of thermal ALD on one face of the film, every 25 °C from 50 to 650 °C, with rate constants from plane-wave DFT: rev-vdW-DF2's structures and vibrations, and each functional's single points. Doses are 10 Pa of the precursor for 2 s and 100 Pa of each co-reactant for 10 s. optB88-vdW is close kin to rev-vdW-DF2, and RPBE has no dispersion, which can give a molecule a false barrier to landing. The model has only the film's own surface and buries free carbon only where a quantity says so, so it can miss the decomposition that ends a real window. It assumes that by-products never return, so that an uphill cycle can run, that a dose of Si or B limits itself, and that just one layer of a compound film can react in a cycle, and mixes freely. It also assumes that H and a co-reactant's own species don't crowd the precursor's, though in DFT's layers they do. Many windows rest on that, so a note gives rev-vdW-DF2's value with shared crowding where it differs. Each cycle has its own list of steps, whose choice can change a carbon-bearing precursor's growth hundreds of times, and decide whether there is any. A full layer can jam, since a step's products need their whole size in it, which can give a false lack of growth. Growth counts as the film's where it's near its composition, the precursor doesn't go on depositing with its residues, and no one foreign solid stays favoured, with over one atom a nm² of its foreign elements on the face, through all the doses (in unlimited growth, the precursor's) of the last cycle, or of most of the last ones where they swing. One usually is after some dose, so a real film may be impure. Growth doesn't count as self-limited where a longer dose of the precursor, or of a co-reactant with Al or Zn, was found to raise the deposit steeply, to several layers. All four functionals put every checked deposition from a halide, a carbonyl or RuO4 too far uphill, by about half of its enthalpy's mean size, so a lack of growth, or etching, may be false even where they agree. This model missed our pass mark against published processes (70% of each outcome right, and temperatures within 50 K, better than guessing their median and 75% in order). So did an earlier version, whose cases guided its changes. It ran at its own doses, on flat faces, and is fitted to no case, but wasn't built blind to any. Growth counted, self-limited or not, at any temperature that the paper tried, unless one foreign solid stayed favoured. The figures are rev-vdW-DF2's. Its new cases are too few for a pass. Of 6 processes that grew the metal, it grew it in 3, but all of those are just old cases with one more dose. In 6 that grew an oxide or a nitride, it grew no metal, but nothing else either. For 7 precursors, its temperatures of decomposition were a mean 219 K from the published ones (42% of the absolute temperature; +162 K with its sign), or 120 K (23%; +40 K) if their carbon can become graphite, against 85 K for guessing their median. Many of the published ones are only upper bounds, and one is disputed. On the old cases, which are no test of the changes, it grew the metal in 19 of the 24 that did (RPBE in 4, and rev-vdW-DF2 in 2 if every adsorbate crowds every other), and wrongly in 3 of the 11 that didn't. It was off by 78 K (16%; +58 K) in 18 lowest reported temperatures of growth, against 47 K for guessing, and by 267 K (50%; +255 K) in 8 of decomposition, or 126 K (24%; +37 K) with graphite, against 86 K. Temperatures outside 50 to 650 °C count as those ends, and without graphite 9 of the 15 precursors didn't decompose below 650 °C. Most of the processes that grew the metal burn the ligands of Ru, Rh or Ir, and none confirms the model's growth from a chloride, or of a silicide or an aluminide. The model also missed our pass mark on published processes for Co, Cu, Ni, Pt, W and four nitrides, with no silicide or aluminide among them. They were listed beforehand, but the model was then changed after runs on closely related cycles, and a few weren't calculated. In rev-vdW-DF2 it grew the metal in 13 of 15 that did (7 if every adsorbate crowds every other, and 4 in RPBE), though two of those were only a Cu precursor's own decomposition. The count stayed at 13 until more of nitrogen's steps were added, which made it 14, but that came after these results had been seen, so the gain is no test. It grew the metal in just 2 of 12 more that had been set aside as poorer tests. It grew a conducting nitride in 2 of 10 that did, and only from 450 °C. Of 28 that gave an oxide, another nitride or nothing, it wrongly grew the conductor in 11 (4 with that crowding), and nothing in 14. With O₂ or O₃ as the only co-reactant, all 12 processes of Co, Cu, Ni and W really gave oxides, but it gave the metal in 7. It was off by a mean 122 K (23% of the absolute temperature; +89 K with its sign) in 11 lowest reported temperatures of growth, most of all on the nitrides, against 79 K for guessing their median. In 11 temperatures of decomposition, many only bounds and none on Cu or Ni, it was off by 264 K (51%; +264 K), or 135 K (26%; +84 K) with graphite, against 66 K. Those figures count as 650 °C the 2 that didn't grow below that, and the 7 that didn't decompose (1 with graphite)."], "members": [{"member": "NiSi(010)", "note": "None up to 923 K in rev-vdW-DF2 and RPBE. Any metal from the precursor by itself grows at this compound face's rates, though it would soon cover the face, so such growth may be false. The precursor's carbon has no sink in the model's main runs, so any that stays shuts the face, and limits the growth by assumption. A lack of deposition by the precursor alone, or a window's upper end, is therefore no sign that it's stable. Only bare C atoms and chains become graphite, so any other fragments can jam the face, and delay that by over 100 K. Each functional takes free Ni(tmeda)Cl2 at its own lowest spin, with 0 unpaired electrons in rev-vdW-DF2, but 2 in r²SCAN+rVV10 and 2 in RPBE. On the face they all began from rev-vdW-DF2's spin, so one that favours another may bind it too weakly, by up to several tenths of an eV. Near or below the simulated amounts of Ni*, DFT's layers rebuild the face or react, so their saturation is unsure, and a real face may go on reacting.", "optB88-vdW": 723.0}, {"member": "NiSi(111)", "note": "None up to 923 K in rev-vdW-DF2, r²SCAN+rVV10, optB88-vdW and RPBE. Any metal from the precursor by itself grows at this compound face's rates, though it would soon cover the face, so such growth may be false. The precursor's carbon has no sink in the model's main runs, so any that stays shuts the face, and limits the growth by assumption. A lack of deposition by the precursor alone, or a window's upper end, is therefore no sign that it's stable. In the other limit, if its carbon can also become graphite with no barrier, which may be too easy, the precursor alone first goes on depositing at 650 °C in rev-vdW-DF2. Only bare C atoms and chains become graphite, so any other fragments can jam the face, and delay that by over 100 K. Each functional takes free Ni(tmeda)Cl2 at its own lowest spin, with 0 unpaired electrons in rev-vdW-DF2, but 2 in r²SCAN+rVV10 and 2 in RPBE. On the face they all began from rev-vdW-DF2's spin, so one that favours another may bind it too weakly, by up to several tenths of an eV."}, {"member": "NiSi₂(111)", "note": "None up to 923 K in rev-vdW-DF2, r²SCAN+rVV10 and optB88-vdW. Any metal from the precursor by itself grows at this compound face's rates, though it would soon cover the face, so such growth may be false. The precursor's carbon has no sink in the model's main runs, so any that stays shuts the face, and limits the growth by assumption. A lack of deposition by the precursor alone, or a window's upper end, is therefore no sign that it's stable. In the other limit, if its carbon can also become graphite with no barrier, which may be too easy, the precursor alone first goes on depositing at 575 °C in rev-vdW-DF2. Only bare C atoms and chains become graphite, so any other fragments can jam the face, and delay that by over 100 K. Each functional takes free Ni(tmeda)Cl2 at its own lowest spin, with 0 unpaired electrons in rev-vdW-DF2, but 2 in r²SCAN+rVV10 and 2 in RPBE. On the face they all began from rev-vdW-DF2's spin, so one that favours another may bind it too weakly, by up to several tenths of an eV. Near or below the simulated amounts of Ni* and Cl*, DFT's layers rebuild the face or react, so their saturation is unsure, and a real face may go on reacting.", "RPBE": 923.0}, {"member": "δ-Ni₂Si(100)", "note": "None up to 923 K in RPBE. Any metal from the precursor by itself grows at this compound face's rates, though it would soon cover the face, so such growth may be false. The precursor's carbon has no sink in the model's main runs, so any that stays shuts the face, and limits the growth by assumption. A lack of deposition by the precursor alone, or a window's upper end, is therefore no sign that it's stable. In the other limit, if its carbon can also become graphite with no barrier, which may be too easy, the precursor alone first goes on depositing at 350 °C in rev-vdW-DF2. Only bare C atoms and chains become graphite, so any other fragments can jam the face, and delay that by over 100 K. NiCl2 leaves as fast as its vapour pressure in the model allows at 350 to 375 °C in r²SCAN+rVV10. That rate is an upper bound, and the pressure can be several powers of ten off, so any etching, onset or end of growth there is unsure. Each functional takes free Ni(tmeda)Cl2 at its own lowest spin, with 0 unpaired electrons in rev-vdW-DF2, but 2 in r²SCAN+rVV10 and 2 in RPBE. On the face they all began from rev-vdW-DF2's spin, so one that favours another may bind it too weakly, by up to several tenths of an eV. Near or below the simulated amounts of Cl*, DFT's layers rebuild the face or react, so their saturation is unsure, and a real face may go on reacting.", "r²SCAN+rVV10": 598.0, "optB88-vdW": 648.0}]}, {"quantity": "the lowest temperature at which the precursor by itself goes on depositing if its carbon can also become graphite with no barrier, in K", "methods_and_checks": ["Our own mean-field simulations of thermal ALD on one face of the film, every 25 °C from 50 to 650 °C, with rate constants from plane-wave DFT: rev-vdW-DF2's structures and vibrations, and each functional's single points. Doses are 10 Pa of the precursor for 2 s and 100 Pa of each co-reactant for 10 s. optB88-vdW is close kin to rev-vdW-DF2, and RPBE has no dispersion, which can give a molecule a false barrier to landing. The model has only the film's own surface and buries free carbon only where a quantity says so, so it can miss the decomposition that ends a real window. It assumes that by-products never return, so that an uphill cycle can run, that a dose of Si or B limits itself, and that just one layer of a compound film can react in a cycle, and mixes freely. It also assumes that H and a co-reactant's own species don't crowd the precursor's, though in DFT's layers they do. Many windows rest on that, so a note gives rev-vdW-DF2's value with shared crowding where it differs. Each cycle has its own list of steps, whose choice can change a carbon-bearing precursor's growth hundreds of times, and decide whether there is any. A full layer can jam, since a step's products need their whole size in it, which can give a false lack of growth. Growth counts as the film's where it's near its composition, the precursor doesn't go on depositing with its residues, and no one foreign solid stays favoured, with over one atom a nm² of its foreign elements on the face, through all the doses (in unlimited growth, the precursor's) of the last cycle, or of most of the last ones where they swing. One usually is after some dose, so a real film may be impure. Growth doesn't count as self-limited where a longer dose of the precursor, or of a co-reactant with Al or Zn, was found to raise the deposit steeply, to several layers. All four functionals put every checked deposition from a halide, a carbonyl or RuO4 too far uphill, by about half of its enthalpy's mean size, so a lack of growth, or etching, may be false even where they agree. This model missed our pass mark against published processes (70% of each outcome right, and temperatures within 50 K, better than guessing their median and 75% in order). So did an earlier version, whose cases guided its changes. It ran at its own doses, on flat faces, and is fitted to no case, but wasn't built blind to any. Growth counted, self-limited or not, at any temperature that the paper tried, unless one foreign solid stayed favoured. The figures are rev-vdW-DF2's. Its new cases are too few for a pass. Of 6 processes that grew the metal, it grew it in 3, but all of those are just old cases with one more dose. In 6 that grew an oxide or a nitride, it grew no metal, but nothing else either. For 7 precursors, its temperatures of decomposition were a mean 219 K from the published ones (42% of the absolute temperature; +162 K with its sign), or 120 K (23%; +40 K) if their carbon can become graphite, against 85 K for guessing their median. Many of the published ones are only upper bounds, and one is disputed. On the old cases, which are no test of the changes, it grew the metal in 19 of the 24 that did (RPBE in 4, and rev-vdW-DF2 in 2 if every adsorbate crowds every other), and wrongly in 3 of the 11 that didn't. It was off by 78 K (16%; +58 K) in 18 lowest reported temperatures of growth, against 47 K for guessing, and by 267 K (50%; +255 K) in 8 of decomposition, or 126 K (24%; +37 K) with graphite, against 86 K. Temperatures outside 50 to 650 °C count as those ends, and without graphite 9 of the 15 precursors didn't decompose below 650 °C. Most of the processes that grew the metal burn the ligands of Ru, Rh or Ir, and none confirms the model's growth from a chloride, or of a silicide or an aluminide. The model also missed our pass mark on published processes for Co, Cu, Ni, Pt, W and four nitrides, with no silicide or aluminide among them. They were listed beforehand, but the model was then changed after runs on closely related cycles, and a few weren't calculated. In rev-vdW-DF2 it grew the metal in 13 of 15 that did (7 if every adsorbate crowds every other, and 4 in RPBE), though two of those were only a Cu precursor's own decomposition. The count stayed at 13 until more of nitrogen's steps were added, which made it 14, but that came after these results had been seen, so the gain is no test. It grew the metal in just 2 of 12 more that had been set aside as poorer tests. It grew a conducting nitride in 2 of 10 that did, and only from 450 °C. Of 28 that gave an oxide, another nitride or nothing, it wrongly grew the conductor in 11 (4 with that crowding), and nothing in 14. With O₂ or O₃ as the only co-reactant, all 12 processes of Co, Cu, Ni and W really gave oxides, but it gave the metal in 7. It was off by a mean 122 K (23% of the absolute temperature; +89 K with its sign) in 11 lowest reported temperatures of growth, most of all on the nitrides, against 79 K for guessing their median. In 11 temperatures of decomposition, many only bounds and none on Cu or Ni, it was off by 264 K (51%; +264 K), or 135 K (26%; +84 K) with graphite, against 66 K. Those figures count as 650 °C the 2 that didn't grow below that, and the 7 that didn't decompose (1 with graphite)."], "members": [{"member": "NiSi(010)", "note": "Any metal from the precursor by itself grows at this compound face's rates, though it would soon cover the face, so such growth may be false. The precursor's carbon has no sink in the model's main runs, so any that stays shuts the face, and limits the growth by assumption. A lack of deposition by the precursor alone, or a window's upper end, is therefore no sign that it's stable. Only bare C atoms and chains become graphite, so any other fragments can jam the face, and delay that by over 100 K. Each functional takes free Ni(tmeda)Cl2 at its own lowest spin, with 0 unpaired electrons in rev-vdW-DF2, but 2 in r²SCAN+rVV10 and 2 in RPBE. On the face they all began from rev-vdW-DF2's spin, so one that favours another may bind it too weakly, by up to several tenths of an eV. Near or below the simulated amounts of Ni*, DFT's layers rebuild the face or react, so their saturation is unsure, and a real face may go on reacting."}, {"member": "NiSi(111)", "note": "No temperature can be given in r²SCAN+rVV10. With shared crowding, 898 K. Any metal from the precursor by itself grows at this compound face's rates, though it would soon cover the face, so such growth may be false. The precursor's carbon has no sink in the model's main runs, so any that stays shuts the face, and limits the growth by assumption. A lack of deposition by the precursor alone, or a window's upper end, is therefore no sign that it's stable. In the other limit, if its carbon can also become graphite with no barrier, which may be too easy, the precursor alone first goes on depositing at 650 °C in rev-vdW-DF2. Only bare C atoms and chains become graphite, so any other fragments can jam the face, and delay that by over 100 K. Each functional takes free Ni(tmeda)Cl2 at its own lowest spin, with 0 unpaired electrons in rev-vdW-DF2, but 2 in r²SCAN+rVV10 and 2 in RPBE. On the face they all began from rev-vdW-DF2's spin, so one that favours another may bind it too weakly, by up to several tenths of an eV.", "rev-vdW-DF2": 923.0, "optB88-vdW": 898.0, "RPBE": 848.0}, {"member": "NiSi₂(111)", "note": "With shared crowding, 898 K. Any metal from the precursor by itself grows at this compound face's rates, though it would soon cover the face, so such growth may be false. The precursor's carbon has no sink in the model's main runs, so any that stays shuts the face, and limits the growth by assumption. A lack of deposition by the precursor alone, or a window's upper end, is therefore no sign that it's stable. In the other limit, if its carbon can also become graphite with no barrier, which may be too easy, the precursor alone first goes on depositing at 575 °C in rev-vdW-DF2. Only bare C atoms and chains become graphite, so any other fragments can jam the face, and delay that by over 100 K. Each functional takes free Ni(tmeda)Cl2 at its own lowest spin, with 0 unpaired electrons in rev-vdW-DF2, but 2 in r²SCAN+rVV10 and 2 in RPBE. On the face they all began from rev-vdW-DF2's spin, so one that favours another may bind it too weakly, by up to several tenths of an eV. Near or below the simulated amounts of Ni* and Cl*, DFT's layers rebuild the face or react, so their saturation is unsure, and a real face may go on reacting.", "rev-vdW-DF2": 848.0, "r²SCAN+rVV10": 848.0, "optB88-vdW": 848.0, "RPBE": 723.0}, {"member": "δ-Ni₂Si(100)", "note": "With shared crowding, 673 K. Any metal from the precursor by itself grows at this compound face's rates, though it would soon cover the face, so such growth may be false. The precursor's carbon has no sink in the model's main runs, so any that stays shuts the face, and limits the growth by assumption. A lack of deposition by the precursor alone, or a window's upper end, is therefore no sign that it's stable. In the other limit, if its carbon can also become graphite with no barrier, which may be too easy, the precursor alone first goes on depositing at 350 °C in rev-vdW-DF2. Only bare C atoms and chains become graphite, so any other fragments can jam the face, and delay that by over 100 K. NiCl2 leaves as fast as its vapour pressure in the model allows at 350 to 375 °C in r²SCAN+rVV10. That rate is an upper bound, and the pressure can be several powers of ten off, so any etching, onset or end of growth there is unsure. Each functional takes free Ni(tmeda)Cl2 at its own lowest spin, with 0 unpaired electrons in rev-vdW-DF2, but 2 in r²SCAN+rVV10 and 2 in RPBE. On the face they all began from rev-vdW-DF2's spin, so one that favours another may bind it too weakly, by up to several tenths of an eV. Near or below the simulated amounts of Cl*, DFT's layers rebuild the face or react, so their saturation is unsure, and a real face may go on reacting.", "rev-vdW-DF2": 623.0, "r²SCAN+rVV10": 723.0, "optB88-vdW": 673.0, "RPBE": 848.0}]}, {"quantity": "the width of the film's window of self-limited growth up to 400 °C, in K (25 for each temperature in it)", "methods_and_checks": ["Our own mean-field simulations of thermal ALD on one face of the film, every 25 °C from 50 to 650 °C, with rate constants from plane-wave DFT: rev-vdW-DF2's structures and vibrations, and each functional's single points. Doses are 10 Pa of the precursor for 2 s and 100 Pa of each co-reactant for 10 s. optB88-vdW is close kin to rev-vdW-DF2, and RPBE has no dispersion, which can give a molecule a false barrier to landing. The model has only the film's own surface and buries free carbon only where a quantity says so, so it can miss the decomposition that ends a real window. It assumes that by-products never return, so that an uphill cycle can run, that a dose of Si or B limits itself, and that just one layer of a compound film can react in a cycle, and mixes freely. It also assumes that H and a co-reactant's own species don't crowd the precursor's, though in DFT's layers they do. Many windows rest on that, so a note gives rev-vdW-DF2's value with shared crowding where it differs. Each cycle has its own list of steps, whose choice can change a carbon-bearing precursor's growth hundreds of times, and decide whether there is any. A full layer can jam, since a step's products need their whole size in it, which can give a false lack of growth. Growth counts as the film's where it's near its composition, the precursor doesn't go on depositing with its residues, and no one foreign solid stays favoured, with over one atom a nm² of its foreign elements on the face, through all the doses (in unlimited growth, the precursor's) of the last cycle, or of most of the last ones where they swing. One usually is after some dose, so a real film may be impure. Growth doesn't count as self-limited where a longer dose of the precursor, or of a co-reactant with Al or Zn, was found to raise the deposit steeply, to several layers. All four functionals put every checked deposition from a halide, a carbonyl or RuO4 too far uphill, by about half of its enthalpy's mean size, so a lack of growth, or etching, may be false even where they agree. This model missed our pass mark against published processes (70% of each outcome right, and temperatures within 50 K, better than guessing their median and 75% in order). So did an earlier version, whose cases guided its changes. It ran at its own doses, on flat faces, and is fitted to no case, but wasn't built blind to any. Growth counted, self-limited or not, at any temperature that the paper tried, unless one foreign solid stayed favoured. The figures are rev-vdW-DF2's. Its new cases are too few for a pass. Of 6 processes that grew the metal, it grew it in 3, but all of those are just old cases with one more dose. In 6 that grew an oxide or a nitride, it grew no metal, but nothing else either. For 7 precursors, its temperatures of decomposition were a mean 219 K from the published ones (42% of the absolute temperature; +162 K with its sign), or 120 K (23%; +40 K) if their carbon can become graphite, against 85 K for guessing their median. Many of the published ones are only upper bounds, and one is disputed. On the old cases, which are no test of the changes, it grew the metal in 19 of the 24 that did (RPBE in 4, and rev-vdW-DF2 in 2 if every adsorbate crowds every other), and wrongly in 3 of the 11 that didn't. It was off by 78 K (16%; +58 K) in 18 lowest reported temperatures of growth, against 47 K for guessing, and by 267 K (50%; +255 K) in 8 of decomposition, or 126 K (24%; +37 K) with graphite, against 86 K. Temperatures outside 50 to 650 °C count as those ends, and without graphite 9 of the 15 precursors didn't decompose below 650 °C. Most of the processes that grew the metal burn the ligands of Ru, Rh or Ir, and none confirms the model's growth from a chloride, or of a silicide or an aluminide. The model also missed our pass mark on published processes for Co, Cu, Ni, Pt, W and four nitrides, with no silicide or aluminide among them. They were listed beforehand, but the model was then changed after runs on closely related cycles, and a few weren't calculated. In rev-vdW-DF2 it grew the metal in 13 of 15 that did (7 if every adsorbate crowds every other, and 4 in RPBE), though two of those were only a Cu precursor's own decomposition. The count stayed at 13 until more of nitrogen's steps were added, which made it 14, but that came after these results had been seen, so the gain is no test. It grew the metal in just 2 of 12 more that had been set aside as poorer tests. It grew a conducting nitride in 2 of 10 that did, and only from 450 °C. Of 28 that gave an oxide, another nitride or nothing, it wrongly grew the conductor in 11 (4 with that crowding), and nothing in 14. With O₂ or O₃ as the only co-reactant, all 12 processes of Co, Cu, Ni and W really gave oxides, but it gave the metal in 7. It was off by a mean 122 K (23% of the absolute temperature; +89 K with its sign) in 11 lowest reported temperatures of growth, most of all on the nitrides, against 79 K for guessing their median. In 11 temperatures of decomposition, many only bounds and none on Cu or Ni, it was off by 264 K (51%; +264 K), or 135 K (26%; +84 K) with graphite, against 66 K. Those figures count as 650 °C the 2 that didn't grow below that, and the 7 that didn't decompose (1 with graphite)."], "members": [{"member": "NiSi(010)", "note": "Any metal from the precursor by itself grows at this compound face's rates, though it would soon cover the face, so such growth may be false. The precursor's carbon has no sink in the model's main runs, so any that stays shuts the face, and limits the growth by assumption. A lack of deposition by the precursor alone, or a window's upper end, is therefore no sign that it's stable. Only bare C atoms and chains become graphite, so any other fragments can jam the face, and delay that by over 100 K. Each functional takes free Ni(tmeda)Cl2 at its own lowest spin, with 0 unpaired electrons in rev-vdW-DF2, but 2 in r²SCAN+rVV10 and 2 in RPBE. On the face they all began from rev-vdW-DF2's spin, so one that favours another may bind it too weakly, by up to several tenths of an eV. In rev-vdW-DF2 at 50 to 400 °C a dose converts or removes nearly all of the main solid in the one layer within reach, so with a deeper reach it might go on. Near or below the simulated amounts of Ni*, DFT's layers rebuild the face or react, so their saturation is unsure, and a real face may go on reacting.", "rev-vdW-DF2": 250.0, "r²SCAN+rVV10": 50.0, "RPBE": 0.0}, {"member": "NiSi(111)", "note": "With shared crowding, 0 K. Any metal from the precursor by itself grows at this compound face's rates, though it would soon cover the face, so such growth may be false. The precursor's carbon has no sink in the model's main runs, so any that stays shuts the face, and limits the growth by assumption. A lack of deposition by the precursor alone, or a window's upper end, is therefore no sign that it's stable. In the other limit, if its carbon can also become graphite with no barrier, which may be too easy, the precursor alone first goes on depositing at 650 °C in rev-vdW-DF2. Only bare C atoms and chains become graphite, so any other fragments can jam the face, and delay that by over 100 K. Each functional takes free Ni(tmeda)Cl2 at its own lowest spin, with 0 unpaired electrons in rev-vdW-DF2, but 2 in r²SCAN+rVV10 and 2 in RPBE. On the face they all began from rev-vdW-DF2's spin, so one that favours another may bind it too weakly, by up to several tenths of an eV. A functional was run so long at one temperature at most, so growth may start late at others too. Such swings need the model's uniform layer, and may not be real. In rev-vdW-DF2 at 350 to 400 °C a dose converts or removes nearly all of the main solid in the one layer within reach, so with a deeper reach it might go on.", "rev-vdW-DF2": 75.0, "r²SCAN+rVV10": 0.0, "optB88-vdW": 50.0, "RPBE": 0.0}, {"member": "NiSi₂(111)", "note": "With shared crowding, 0 K. Any metal from the precursor by itself grows at this compound face's rates, though it would soon cover the face, so such growth may be false. The precursor's carbon has no sink in the model's main runs, so any that stays shuts the face, and limits the growth by assumption. A lack of deposition by the precursor alone, or a window's upper end, is therefore no sign that it's stable. In the other limit, if its carbon can also become graphite with no barrier, which may be too easy, the precursor alone first goes on depositing at 575 °C in rev-vdW-DF2. Only bare C atoms and chains become graphite, so any other fragments can jam the face, and delay that by over 100 K. Each functional takes free Ni(tmeda)Cl2 at its own lowest spin, with 0 unpaired electrons in rev-vdW-DF2, but 2 in r²SCAN+rVV10 and 2 in RPBE. On the face they all began from rev-vdW-DF2's spin, so one that favours another may bind it too weakly, by up to several tenths of an eV. In rev-vdW-DF2 at 250 to 400 °C a dose converts or removes nearly all of the main solid in the one layer within reach, so with a deeper reach it might go on. Near or below the simulated amounts of Ni* and Cl*, DFT's layers rebuild the face or react, so their saturation is unsure, and a real face may go on reacting.", "rev-vdW-DF2": 50.0, "r²SCAN+rVV10": 25.0, "optB88-vdW": 0.0, "RPBE": 0.0}, {"member": "δ-Ni₂Si(100)", "note": "With shared crowding, 25 K. Any metal from the precursor by itself grows at this compound face's rates, though it would soon cover the face, so such growth may be false. The precursor's carbon has no sink in the model's main runs, so any that stays shuts the face, and limits the growth by assumption. A lack of deposition by the precursor alone, or a window's upper end, is therefore no sign that it's stable. In the other limit, if its carbon can also become graphite with no barrier, which may be too easy, the precursor alone first goes on depositing at 350 °C in rev-vdW-DF2. Only bare C atoms and chains become graphite, so any other fragments can jam the face, and delay that by over 100 K. NiCl2 leaves as fast as its vapour pressure in the model allows at 350 to 375 °C in r²SCAN+rVV10. That rate is an upper bound, and the pressure can be several powers of ten off, so any etching, onset or end of growth there is unsure. Each functional takes free Ni(tmeda)Cl2 at its own lowest spin, with 0 unpaired electrons in rev-vdW-DF2, but 2 in r²SCAN+rVV10 and 2 in RPBE. On the face they all began from rev-vdW-DF2's spin, so one that favours another may bind it too weakly, by up to several tenths of an eV. In rev-vdW-DF2 at 50 to 400 °C a dose converts or removes nearly all of the main solid in the one layer within reach, so with a deeper reach it might go on. Near or below the simulated amounts of Cl* and Si*, DFT's layers rebuild the face or react, so their saturation is unsure, and a real face may go on reacting.", "rev-vdW-DF2": 0.0, "r²SCAN+rVV10": 0.0, "optB88-vdW": 0.0, "RPBE": 0.0}]}]}